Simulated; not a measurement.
{"series": "Reactions of Al(CH3)2Cl in the gas: abstraction at Al–Cl", "what_changes": "the other molecule", "about": "These values are gathered from the members' own records, and the series may have further members that aren't given here. A pair of members is compared in the methods that have both. The methods disagree on it if two put it in opposite orders, each by more than any stated margin, and it's otherwise too close to tell if one is within that margin. Signs are counted likewise. A percentage is null where the mean size is within the margin. Agreement between methods doesn't show that they're right.", "quantities": [{"quantity": "the reaction's enthalpy at 298 K, in kJ/mol", "methods_and_checks": ["Single points in def2-TZVPD in PySCF, on ωB97X-D3(BJ) structures (or in a few cases ωB97X-V's) that the learned potential OrbMol-v2 proposed, with harmonic thermal terms. Each is one reaction of free molecules in the gas, which was listed by rule, and the pair may react faster in another way. Against measurements on small molecules, ωB97M-V missed three of our five marks. Its reaction enthalpies are off by 7 kJ/mol on average (8%) in 27 cases with no transition metal, which passed, and by 20 (24%) in 14 with one, which missed. Its 16 rates of abstraction are off threefold on average, which passed. Its 12 other rates are off twentyfold, and their changes between like cases by 106%, which missed. The worst are its only two of transition metals: Ti(NMe2)4 with NH3 is ten million times too slow, for no known reason, and Fe(CO)4 with H2, which changes spin, 20,000 times too fast. Its 20 activation energies are off by 7 kJ/mol (42%), which missed. In that order CCSD(T), which lacks that Ti case, is off by 6%, 16%, elevenfold, eightfold and 21%. Four more cases have no calculated rate. Nearly all the rates are of silanes and germanes, and none is of Mo, W, Ru, Rh or Ir, nor of an exchange between centres, a silylation, an addition to an oxo or a transfer of O."], "members": [{"member": "Al(CH3)2Cl + CH3 → Al(CH3)2 + CH3Cl", "ωB97M-V": 168.8, "PW6B95-D3(BJ)": 155.5, "PBE0-D3(BJ)": 152.1, "r²SCAN-D4": 171.4}, {"member": "Al(CH3)2Cl + GeH3 → Al(CH3)2 + GeH3Cl", "ωB97M-V": 115.7, "PW6B95-D3(BJ)": 101.2, "PBE0-D3(BJ)": 97.9, "r²SCAN-D4": 105.4}, {"member": "Al(CH3)2Cl + H → Al(CH3)2 + HCl", "ωB97M-V": 92.5, "PW6B95-D3(BJ)": 81.5, "PBE0-D3(BJ)": 80.1, "r²SCAN-D4": 80.3}, {"member": "Al(CH3)2Cl + SiCl3 → Al(CH3)2 + SiCl4", "ωB97M-V": 59.5, "PW6B95-D3(BJ)": 60.2, "PBE0-D3(BJ)": 56.6, "r²SCAN-D4": 63.2}, {"member": "Al(CH3)2Cl + SiH3 → Al(CH3)2 + SiH3Cl", "ωB97M-V": 62.1, "PW6B95-D3(BJ)": 55.6, "PBE0-D3(BJ)": 56.0, "r²SCAN-D4": 63.0}], "agreement": {"margin": 4.0, "all methods": {"on_each_member's_sign": {"agree": 5, "disagree": 0}, "on_each_pair's_order": {"agree": 9, "disagree": 0, "too_close_to_tell": 1}}, "PW6B95-D3(BJ) against ωB97M-V": {"on_each_member's_sign": {"agree": 5, "disagree": 0}, "on_each_pair's_order": {"agree": 9, "disagree": 0, "too_close_to_tell": 1}, "mean_difference": -8.92, "mean_absolute_difference_as_percent_of_the_mean_size": 9.2, "mean_absolute_difference_in_changes_between_members_as_percent_of_their_mean_size": 13.7}, "PBE0-D3(BJ) against ωB97M-V": {"on_each_member's_sign": {"agree": 5, "disagree": 0}, "on_each_pair's_order": {"agree": 9, "disagree": 0, "too_close_to_tell": 1}, "mean_difference": -11.2, "mean_absolute_difference_as_percent_of_the_mean_size": 11.2, "mean_absolute_difference_in_changes_between_members_as_percent_of_their_mean_size": 14.8}, "r²SCAN-D4 against ωB97M-V": {"on_each_member's_sign": {"agree": 5, "disagree": 0}, "on_each_pair's_order": {"agree": 9, "disagree": 0, "too_close_to_tell": 1}, "mean_difference": -3.06, "mean_absolute_difference_as_percent_of_the_mean_size": 6.0, "mean_absolute_difference_in_changes_between_members_as_percent_of_their_mean_size": 16.4}}}, {"quantity": "the enthalpy of the fastest path's highest saddle over the free reactants at 298 K, in kJ/mol", "methods_and_checks": ["Single points in def2-TZVPD in PySCF, on ωB97X-D3(BJ) structures (or in a few cases ωB97X-V's) that the learned potential OrbMol-v2 proposed, with harmonic thermal terms. Each is one reaction of free molecules in the gas, which was listed by rule, and the pair may react faster in another way. Against measurements on small molecules, ωB97M-V missed three of our five marks. Its reaction enthalpies are off by 7 kJ/mol on average (8%) in 27 cases with no transition metal, which passed, and by 20 (24%) in 14 with one, which missed. Its 16 rates of abstraction are off threefold on average, which passed. Its 12 other rates are off twentyfold, and their changes between like cases by 106%, which missed. The worst are its only two of transition metals: Ti(NMe2)4 with NH3 is ten million times too slow, for no known reason, and Fe(CO)4 with H2, which changes spin, 20,000 times too fast. Its 20 activation energies are off by 7 kJ/mol (42%), which missed. In that order CCSD(T), which lacks that Ti case, is off by 6%, 16%, elevenfold, eightfold and 21%. Four more cases have no calculated rate. Nearly all the rates are of silanes and germanes, and none is of Mo, W, Ru, Rh or Ir, nor of an exchange between centres, a silylation, an addition to an oxo or a transfer of O."], "members": [{"member": "Al(CH3)2Cl + CH3 → Al(CH3)2 + CH3Cl", "ωB97M-V": 159.3, "PW6B95-D3(BJ)": 134.3, "PBE0-D3(BJ)": 127.6, "r²SCAN-D4": 129.0}, {"member": "Al(CH3)2Cl + H → Al(CH3)2 + HCl", "ωB97M-V": 81.2, "PW6B95-D3(BJ)": 66.3, "PBE0-D3(BJ)": 59.3, "r²SCAN-D4": 53.0}, {"member": "Al(CH3)2Cl + SiH3 → Al(CH3)2 + SiH3Cl", "ωB97M-V": 44.6, "PW6B95-D3(BJ)": 35.5, "PBE0-D3(BJ)": 32.7, "r²SCAN-D4": 39.4}], "agreement": {"margin": 4.0, "all methods": {"on_each_member's_sign": {"agree": 3, "disagree": 0}, "on_each_pair's_order": {"agree": 3, "disagree": 0}}, "PW6B95-D3(BJ) against ωB97M-V": {"on_each_member's_sign": {"agree": 3, "disagree": 0}, "on_each_pair's_order": {"agree": 3, "disagree": 0}, "mean_difference": -16.3, "mean_absolute_difference_as_percent_of_the_mean_size": 17.2, "mean_absolute_difference_in_changes_between_members_as_percent_of_their_mean_size": 13.9}, "PBE0-D3(BJ) against ωB97M-V": {"on_each_member's_sign": {"agree": 3, "disagree": 0}, "on_each_pair's_order": {"agree": 3, "disagree": 0}, "mean_difference": -21.8, "mean_absolute_difference_as_percent_of_the_mean_size": 23.0, "mean_absolute_difference_in_changes_between_members_as_percent_of_their_mean_size": 17.3}, "r²SCAN-D4 against ωB97M-V": {"on_each_member's_sign": {"agree": 3, "disagree": 0}, "on_each_pair's_order": {"agree": 3, "disagree": 0}, "mean_difference": -21.2, "mean_absolute_difference_as_percent_of_the_mean_size": 22.3, "mean_absolute_difference_in_changes_between_members_as_percent_of_their_mean_size": 21.9}}}]}